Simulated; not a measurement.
{"series": "Thermal ALD from Mo(PhEt)2 and O2 and then H2", "what_changes": "the film or its face", "about": "These values are gathered from the members' own records, and the series may have further members that aren't given here. A pair of members is compared in the methods that have both. The methods disagree on it if two put it in opposite orders, each by more than any stated margin, and it's otherwise too close to tell if one is within that margin. Signs are counted likewise. A percentage is null where the mean size is within the margin. Agreement between methods doesn't show that they're right.", "quantities": [{"quantity": "the lowest temperature at which the film grows, limited or not, in K", "methods_and_checks": ["Our own mean-field simulations of thermal ALD on one face of the film, every 25 °C from 50 to 650 °C, with rate constants from plane-wave DFT: rev-vdW-DF2's structures and vibrations, and each functional's single points. Doses are 10 Pa of the precursor for 2 s and 100 Pa of each co-reactant for 10 s. optB88-vdW is close kin to rev-vdW-DF2, and RPBE has no dispersion, which can give a molecule a false barrier to landing. The model has only the film's own surface and buries free carbon only where a quantity says so, so it can miss the decomposition that ends a real window. It assumes that by-products never return, so that an uphill cycle can run, that a dose of Si or B limits itself, and that just one layer of a compound film can react in a cycle, and mixes freely. It also assumes that H and a co-reactant's own species don't crowd the precursor's, though in DFT's layers they do. Many windows rest on that, so a note gives rev-vdW-DF2's value with shared crowding where it differs. Each cycle has its own list of steps, whose choice can change a carbon-bearing precursor's growth hundreds of times, and decide whether there is any. A full layer can jam, since a step's products need their whole size in it, which can give a false lack of growth. Growth can be very sensitive to those sizes: making one residue 7% smaller cut one cycle's a hundredfold, and giving fragments that differ only in H their own sizes, in place of one, moved some onsets by over 200 K, in several functionals alike. Growth counts as the film's where it's near its composition, the precursor doesn't go on depositing with its residues, and no one foreign solid stays favoured, with over one atom a nm² of its foreign elements on the face, through all the doses (in unlimited growth, the precursor's) of the last cycle, or of most of the last ones where they swing. One usually is after some dose, so a real film may be impure. Growth doesn't count as self-limited where a longer dose of the precursor, or of a co-reactant with Al or Zn, was found to raise the deposit steeply, to several layers. All four functionals put every checked deposition from a halide, a carbonyl or RuO4 too far uphill, by about half of its enthalpy's mean size, so a lack of growth, or etching, may be false even where they agree. This model missed our pass mark against published processes (70% of each outcome right, and temperatures within 50 K, better than guessing their median and 75% in order). So did an earlier version, whose cases guided its changes. It ran at its own doses, on flat faces, and is fitted to no case, but wasn't built blind to any. Growth counted, self-limited or not, at any temperature that the paper tried, unless one foreign solid stayed favoured. The figures are rev-vdW-DF2's. Its new cases are too few for a pass. Of 6 processes that grew the metal, it grew it in 3, but all of those are just old cases with one more dose. In 6 that grew an oxide or a nitride, it grew no metal, but nothing else either. For 7 precursors, its temperatures of decomposition were a mean 219 K from the published ones (42% of the absolute temperature; +162 K with its sign), or 120 K (23%; +40 K) if their carbon can become graphite, against 85 K for guessing their median. Many of the published ones are only upper bounds, and one is disputed. On the old cases, which are no test of the changes, it grew the metal in 19 of the 24 that did (RPBE in 4, and rev-vdW-DF2 in 2 if every adsorbate crowds every other), and wrongly in 3 of the 11 that didn't. It was off by 78 K (16%; +58 K) in 18 lowest reported temperatures of growth, against 47 K for guessing, and by 267 K (50%; +255 K) in 8 of decomposition, or 126 K (24%; +37 K) with graphite, against 86 K. Temperatures outside 50 to 650 °C count as those ends, and without graphite 9 of the 15 precursors didn't decompose below 650 °C. Most of the processes that grew the metal burn the ligands of Ru, Rh or Ir, and none confirms the model's growth from a chloride, or of a silicide or an aluminide. The model also missed our pass mark on published processes for Co, Cu, Ni, Pt, W and four nitrides, with no silicide or aluminide among them. They were listed beforehand, but the model was then changed after runs on closely related cycles, and a few weren't calculated. In rev-vdW-DF2 it grew the metal in 13 of 15 that did (7 if every adsorbate crowds every other, and 4 in RPBE), though two of those were only a Cu precursor's own decomposition. The count stayed at 13 until more of nitrogen's steps were added, which made it 14, but that came after these results had been seen, so the gain is no test. It grew the metal in just 2 of 12 more that had been set aside as poorer tests. It grew a conducting nitride in 2 of 10 that did, and only from 450 °C. Of 28 that gave an oxide, another nitride or nothing, it wrongly grew the conductor in 11 (4 with that crowding), and nothing in 14. With O₂ or O₃ as the only co-reactant, all 12 processes of Co, Cu, Ni and W really gave oxides, but it gave the metal in 7. It was off by a mean 122 K (23% of the absolute temperature; +89 K with its sign) in 11 lowest reported temperatures of growth, most of all on the nitrides, against 79 K for guessing their median. In 11 temperatures of decomposition, many only bounds and none on Cu or Ni, it was off by 264 K (51%; +264 K), or 135 K (26%; +84 K) with graphite, against 66 K. Those figures count as 650 °C the 2 that didn't grow below that, and the 7 that didn't decompose (1 with graphite)."], "members": [{"member": "Mo(110)", "note": "None up to 923 K in RPBE. With shared crowding, none. How much of it would form wasn't calculated. At 375 °C rev-vdW-DF2 favours solid C after Mo(PhEt)2, by 0.50 eV an atom; and MoO2 after O2, by 1.53 eV an atom; and MoO2 after H2, by 0.14 eV an atom. The model keeps such atoms on top, for another dose to remove, so a real film may be less pure, or that solid. The precursor's carbon has no sink in the model's main runs, so any that stays shuts the face, and limits the growth by assumption. A lack of deposition by the precursor alone, or a window's upper end, is therefore no sign that it's stable. In the other limit, if its carbon can also become graphite with no barrier, which may be too easy, the precursor alone first goes on depositing at 200 °C in rev-vdW-DF2. Only bare C atoms and chains become graphite, so any other fragments can jam the face, and delay that by over 100 K. Near or below the simulated amounts of O*, DFT's layers rebuild the face or react, so their saturation is unsure, and a real face may go on reacting."}, {"member": "Mo(111)", "note": "None up to 923 K in RPBE. With shared crowding, none. The cycles already deposit from 548 K in rev-vdW-DF2 (solid MoO2), 573 K in r²SCAN+rVV10 (solid MoO2) and 548 K in optB88-vdW (solid MoO2), and only the favouring of that solid keeps this from counting. How much of it would form wasn't calculated. At 375 °C rev-vdW-DF2 favours solid MoC after Mo(PhEt)2, by 0.30 eV an atom; and MoO2 after O2, by 1.53 eV an atom. The model keeps such atoms on top, for another dose to remove, so a real film may be less pure, or that solid. At 275 and 525 °C in rev-vdW-DF2; 275 and 500 °C in optB88-vdW the deposit rises in step with the precursor's dose, though the precursor alone deposits almost nothing. That run has only the shared steps, and may crowd the precursor's own O, N or Si differently, so either result may be false. As the precursor lands, a ligand already lets go of much of its hold on the metal, so its binding includes that, and its first barriers aren't those of the whole molecule. Whether a search finds such a form is partly chance, and can make similar precursors' binding differ by over 2 eV. The precursor's carbon has no sink in the model's main runs, so any that stays shuts the face, and limits the growth by assumption. A lack of deposition by the precursor alone, or a window's upper end, is therefore no sign that it's stable. In the other limit, if its carbon can also become graphite with no barrier, which may be too easy, the precursor alone first goes on depositing at 50 °C in rev-vdW-DF2. Only bare C atoms and chains become graphite, so any other fragments can jam the face, and delay that by over 100 K. MoO3 leaves as fast as its vapour pressure in the model allows at 625 to 650 °C in rev-vdW-DF2; 300 to 375 °C in RPBE. That rate is an upper bound, and the pressure can be several powers of ten off, so any etching, onset or end of growth there is unsure. Growth counts as self-limited at 425 to 550 °C in r²SCAN+rVV10; 425 to 475 °C in optB88-vdW, though it's unlimited at a lower temperature. Only thresholds tell the two apart, so it may still rise in step with the dose. Growth counts as self-limited at 400 to 475 °C in rev-vdW-DF2, but may not be saturated, since at up to 100 K less the deposit rises steeply with a longer dose. At 325 °C in RPBE the cycles don't settle, but swing, and their mean is given. Such swings need the model's uniform layer, and may not be real. Up to 400 °C the film is etched as MoO3 in only some functionals (325 to 400 °C in RPBE), so that may be their error. At 325 °C that gas's vapour pressure is about 1e-17 Pa in rev-vdW-DF2, 1e-21 Pa in r²SCAN+rVV10, 1e-19 Pa in optB88-vdW and 1e-6 Pa in RPBE. Near or below the simulated amounts of O*, DFT's layers rebuild the face or react, so their saturation is unsure, and a real face may go on reacting.", "optB88-vdW": 698.0}, {"member": "Mo(321)", "note": "None up to 923 K in optB88-vdW and RPBE. With shared crowding, none. How much of it would form wasn't calculated. At 375 °C rev-vdW-DF2 favours solid MoC after Mo(PhEt)2, by 0.30 eV an atom; and MoO2 after O2, by 1.53 eV an atom; and MoO2 after H2, by 0.40 eV an atom. The model keeps such atoms on top, for another dose to remove, so a real film may be less pure, or that solid. In the model all sites are alike, and each fragment and top has the best place that was found, so on this face every site can act as the step's edge, and the terraces have no paths of their own. As the precursor lands, a ligand already lets go of much of its hold on the metal, so its binding includes that, and its first barriers aren't those of the whole molecule. Whether a search finds such a form is partly chance, and can make similar precursors' binding differ by over 2 eV. The precursor's carbon has no sink in the model's main runs, so any that stays shuts the face, and limits the growth by assumption. A lack of deposition by the precursor alone, or a window's upper end, is therefore no sign that it's stable. Only bare C atoms and chains become graphite, so any other fragments can jam the face, and delay that by over 100 K. MoO3 leaves as fast as its vapour pressure in the model allows at 300 to 375 °C in RPBE. That rate is an upper bound, and the pressure can be several powers of ten off, so any etching, onset or end of growth there is unsure. Near or below the simulated amounts of C* and O*, DFT's layers rebuild the face or react, so their saturation is unsure, and a real face may go on reacting."}]}, {"quantity": "the lowest temperature at which the precursor by itself goes on depositing its metal, or a carbide, nitride, oxide or phosphide of it, in K", "methods_and_checks": ["Our own mean-field simulations of thermal ALD on one face of the film, every 25 °C from 50 to 650 °C, with rate constants from plane-wave DFT: rev-vdW-DF2's structures and vibrations, and each functional's single points. Doses are 10 Pa of the precursor for 2 s and 100 Pa of each co-reactant for 10 s. optB88-vdW is close kin to rev-vdW-DF2, and RPBE has no dispersion, which can give a molecule a false barrier to landing. The model has only the film's own surface and buries free carbon only where a quantity says so, so it can miss the decomposition that ends a real window. It assumes that by-products never return, so that an uphill cycle can run, that a dose of Si or B limits itself, and that just one layer of a compound film can react in a cycle, and mixes freely. It also assumes that H and a co-reactant's own species don't crowd the precursor's, though in DFT's layers they do. Many windows rest on that, so a note gives rev-vdW-DF2's value with shared crowding where it differs. Each cycle has its own list of steps, whose choice can change a carbon-bearing precursor's growth hundreds of times, and decide whether there is any. A full layer can jam, since a step's products need their whole size in it, which can give a false lack of growth. Growth can be very sensitive to those sizes: making one residue 7% smaller cut one cycle's a hundredfold, and giving fragments that differ only in H their own sizes, in place of one, moved some onsets by over 200 K, in several functionals alike. Growth counts as the film's where it's near its composition, the precursor doesn't go on depositing with its residues, and no one foreign solid stays favoured, with over one atom a nm² of its foreign elements on the face, through all the doses (in unlimited growth, the precursor's) of the last cycle, or of most of the last ones where they swing. One usually is after some dose, so a real film may be impure. Growth doesn't count as self-limited where a longer dose of the precursor, or of a co-reactant with Al or Zn, was found to raise the deposit steeply, to several layers. All four functionals put every checked deposition from a halide, a carbonyl or RuO4 too far uphill, by about half of its enthalpy's mean size, so a lack of growth, or etching, may be false even where they agree. This model missed our pass mark against published processes (70% of each outcome right, and temperatures within 50 K, better than guessing their median and 75% in order). So did an earlier version, whose cases guided its changes. It ran at its own doses, on flat faces, and is fitted to no case, but wasn't built blind to any. Growth counted, self-limited or not, at any temperature that the paper tried, unless one foreign solid stayed favoured. The figures are rev-vdW-DF2's. Its new cases are too few for a pass. Of 6 processes that grew the metal, it grew it in 3, but all of those are just old cases with one more dose. In 6 that grew an oxide or a nitride, it grew no metal, but nothing else either. For 7 precursors, its temperatures of decomposition were a mean 219 K from the published ones (42% of the absolute temperature; +162 K with its sign), or 120 K (23%; +40 K) if their carbon can become graphite, against 85 K for guessing their median. Many of the published ones are only upper bounds, and one is disputed. On the old cases, which are no test of the changes, it grew the metal in 19 of the 24 that did (RPBE in 4, and rev-vdW-DF2 in 2 if every adsorbate crowds every other), and wrongly in 3 of the 11 that didn't. It was off by 78 K (16%; +58 K) in 18 lowest reported temperatures of growth, against 47 K for guessing, and by 267 K (50%; +255 K) in 8 of decomposition, or 126 K (24%; +37 K) with graphite, against 86 K. Temperatures outside 50 to 650 °C count as those ends, and without graphite 9 of the 15 precursors didn't decompose below 650 °C. Most of the processes that grew the metal burn the ligands of Ru, Rh or Ir, and none confirms the model's growth from a chloride, or of a silicide or an aluminide. The model also missed our pass mark on published processes for Co, Cu, Ni, Pt, W and four nitrides, with no silicide or aluminide among them. They were listed beforehand, but the model was then changed after runs on closely related cycles, and a few weren't calculated. In rev-vdW-DF2 it grew the metal in 13 of 15 that did (7 if every adsorbate crowds every other, and 4 in RPBE), though two of those were only a Cu precursor's own decomposition. The count stayed at 13 until more of nitrogen's steps were added, which made it 14, but that came after these results had been seen, so the gain is no test. It grew the metal in just 2 of 12 more that had been set aside as poorer tests. It grew a conducting nitride in 2 of 10 that did, and only from 450 °C. Of 28 that gave an oxide, another nitride or nothing, it wrongly grew the conductor in 11 (4 with that crowding), and nothing in 14. With O₂ or O₃ as the only co-reactant, all 12 processes of Co, Cu, Ni and W really gave oxides, but it gave the metal in 7. It was off by a mean 122 K (23% of the absolute temperature; +89 K with its sign) in 11 lowest reported temperatures of growth, most of all on the nitrides, against 79 K for guessing their median. In 11 temperatures of decomposition, many only bounds and none on Cu or Ni, it was off by 264 K (51%; +264 K), or 135 K (26%; +84 K) with graphite, against 66 K. Those figures count as 650 °C the 2 that didn't grow below that, and the 7 that didn't decompose (1 with graphite)."], "members": [{"member": "Mo(110)", "note": "No temperature can be given in r²SCAN+rVV10 and RPBE. With shared crowding, 873 K. The precursor's carbon has no sink in the model's main runs, so any that stays shuts the face, and limits the growth by assumption. A lack of deposition by the precursor alone, or a window's upper end, is therefore no sign that it's stable. In the other limit, if its carbon can also become graphite with no barrier, which may be too easy, the precursor alone first goes on depositing at 200 °C in rev-vdW-DF2. Only bare C atoms and chains become graphite, so any other fragments can jam the face, and delay that by over 100 K.", "rev-vdW-DF2": 923.0, "optB88-vdW": 898.0}, {"member": "Mo(111)", "note": "No temperature can be given in RPBE. Perhaps lower in rev-vdW-DF2 and r²SCAN+rVV10. At 275 and 525 °C in rev-vdW-DF2; 275 and 500 °C in optB88-vdW the deposit rises in step with the precursor's dose, though the precursor alone deposits almost nothing. That run has only the shared steps, and may crowd the precursor's own O, N or Si differently, so either result may be false. As the precursor lands, a ligand already lets go of much of its hold on the metal, so its binding includes that, and its first barriers aren't those of the whole molecule. Whether a search finds such a form is partly chance, and can make similar precursors' binding differ by over 2 eV. The precursor's carbon has no sink in the model's main runs, so any that stays shuts the face, and limits the growth by assumption. A lack of deposition by the precursor alone, or a window's upper end, is therefore no sign that it's stable. In the other limit, if its carbon can also become graphite with no barrier, which may be too easy, the precursor alone first goes on depositing at 50 °C in rev-vdW-DF2. Only bare C atoms and chains become graphite, so any other fragments can jam the face, and delay that by over 100 K."}, {"member": "Mo(321)", "note": "No temperature can be given in rev-vdW-DF2 and r²SCAN+rVV10. Perhaps lower in RPBE. In the model all sites are alike, and each fragment and top has the best place that was found, so on this face every site can act as the step's edge, and the terraces have no paths of their own. As the precursor lands, a ligand already lets go of much of its hold on the metal, so its binding includes that, and its first barriers aren't those of the whole molecule. Whether a search finds such a form is partly chance, and can make similar precursors' binding differ by over 2 eV. The precursor's carbon has no sink in the model's main runs, so any that stays shuts the face, and limits the growth by assumption. A lack of deposition by the precursor alone, or a window's upper end, is therefore no sign that it's stable. Only bare C atoms and chains become graphite, so any other fragments can jam the face, and delay that by over 100 K. Near or below the simulated amounts of C*, DFT's layers rebuild the face or react, so their saturation is unsure, and a real face may go on reacting."}]}, {"quantity": "the lowest temperature at which one dose of the precursor by itself leaves a C atom a nm² in broken ligands, in K", "methods_and_checks": ["Our own mean-field simulations of thermal ALD on one face of the film, every 25 °C from 50 to 650 °C, with rate constants from plane-wave DFT: rev-vdW-DF2's structures and vibrations, and each functional's single points. Doses are 10 Pa of the precursor for 2 s and 100 Pa of each co-reactant for 10 s. optB88-vdW is close kin to rev-vdW-DF2, and RPBE has no dispersion, which can give a molecule a false barrier to landing. The model has only the film's own surface and buries free carbon only where a quantity says so, so it can miss the decomposition that ends a real window. It assumes that by-products never return, so that an uphill cycle can run, that a dose of Si or B limits itself, and that just one layer of a compound film can react in a cycle, and mixes freely. It also assumes that H and a co-reactant's own species don't crowd the precursor's, though in DFT's layers they do. Many windows rest on that, so a note gives rev-vdW-DF2's value with shared crowding where it differs. Each cycle has its own list of steps, whose choice can change a carbon-bearing precursor's growth hundreds of times, and decide whether there is any. A full layer can jam, since a step's products need their whole size in it, which can give a false lack of growth. Growth can be very sensitive to those sizes: making one residue 7% smaller cut one cycle's a hundredfold, and giving fragments that differ only in H their own sizes, in place of one, moved some onsets by over 200 K, in several functionals alike. Growth counts as the film's where it's near its composition, the precursor doesn't go on depositing with its residues, and no one foreign solid stays favoured, with over one atom a nm² of its foreign elements on the face, through all the doses (in unlimited growth, the precursor's) of the last cycle, or of most of the last ones where they swing. One usually is after some dose, so a real film may be impure. Growth doesn't count as self-limited where a longer dose of the precursor, or of a co-reactant with Al or Zn, was found to raise the deposit steeply, to several layers. All four functionals put every checked deposition from a halide, a carbonyl or RuO4 too far uphill, by about half of its enthalpy's mean size, so a lack of growth, or etching, may be false even where they agree. This model missed our pass mark against published processes (70% of each outcome right, and temperatures within 50 K, better than guessing their median and 75% in order). So did an earlier version, whose cases guided its changes. It ran at its own doses, on flat faces, and is fitted to no case, but wasn't built blind to any. Growth counted, self-limited or not, at any temperature that the paper tried, unless one foreign solid stayed favoured. The figures are rev-vdW-DF2's. Its new cases are too few for a pass. Of 6 processes that grew the metal, it grew it in 3, but all of those are just old cases with one more dose. In 6 that grew an oxide or a nitride, it grew no metal, but nothing else either. For 7 precursors, its temperatures of decomposition were a mean 219 K from the published ones (42% of the absolute temperature; +162 K with its sign), or 120 K (23%; +40 K) if their carbon can become graphite, against 85 K for guessing their median. Many of the published ones are only upper bounds, and one is disputed. On the old cases, which are no test of the changes, it grew the metal in 19 of the 24 that did (RPBE in 4, and rev-vdW-DF2 in 2 if every adsorbate crowds every other), and wrongly in 3 of the 11 that didn't. It was off by 78 K (16%; +58 K) in 18 lowest reported temperatures of growth, against 47 K for guessing, and by 267 K (50%; +255 K) in 8 of decomposition, or 126 K (24%; +37 K) with graphite, against 86 K. Temperatures outside 50 to 650 °C count as those ends, and without graphite 9 of the 15 precursors didn't decompose below 650 °C. Most of the processes that grew the metal burn the ligands of Ru, Rh or Ir, and none confirms the model's growth from a chloride, or of a silicide or an aluminide. The model also missed our pass mark on published processes for Co, Cu, Ni, Pt, W and four nitrides, with no silicide or aluminide among them. They were listed beforehand, but the model was then changed after runs on closely related cycles, and a few weren't calculated. In rev-vdW-DF2 it grew the metal in 13 of 15 that did (7 if every adsorbate crowds every other, and 4 in RPBE), though two of those were only a Cu precursor's own decomposition. The count stayed at 13 until more of nitrogen's steps were added, which made it 14, but that came after these results had been seen, so the gain is no test. It grew the metal in just 2 of 12 more that had been set aside as poorer tests. It grew a conducting nitride in 2 of 10 that did, and only from 450 °C. Of 28 that gave an oxide, another nitride or nothing, it wrongly grew the conductor in 11 (4 with that crowding), and nothing in 14. With O₂ or O₃ as the only co-reactant, all 12 processes of Co, Cu, Ni and W really gave oxides, but it gave the metal in 7. It was off by a mean 122 K (23% of the absolute temperature; +89 K with its sign) in 11 lowest reported temperatures of growth, most of all on the nitrides, against 79 K for guessing their median. In 11 temperatures of decomposition, many only bounds and none on Cu or Ni, it was off by 264 K (51%; +264 K), or 135 K (26%; +84 K) with graphite, against 66 K. Those figures count as 650 °C the 2 that didn't grow below that, and the 7 that didn't decompose (1 with graphite)."], "members": [{"member": "Mo(110)", "note": "None up to 923 K in RPBE. Perhaps lower in rev-vdW-DF2, r²SCAN+rVV10 and optB88-vdW. The precursor's carbon has no sink in the model's main runs, so any that stays shuts the face, and limits the growth by assumption. A lack of deposition by the precursor alone, or a window's upper end, is therefore no sign that it's stable. In the other limit, if its carbon can also become graphite with no barrier, which may be too easy, the precursor alone first goes on depositing at 200 °C in rev-vdW-DF2. Only bare C atoms and chains become graphite, so any other fragments can jam the face, and delay that by over 100 K."}, {"member": "Mo(111)", "note": "None up to 923 K in RPBE. Perhaps lower in rev-vdW-DF2, r²SCAN+rVV10 and optB88-vdW. At 275 and 525 °C in rev-vdW-DF2; 275 and 500 °C in optB88-vdW the deposit rises in step with the precursor's dose, though the precursor alone deposits almost nothing. That run has only the shared steps, and may crowd the precursor's own O, N or Si differently, so either result may be false. As the precursor lands, a ligand already lets go of much of its hold on the metal, so its binding includes that, and its first barriers aren't those of the whole molecule. Whether a search finds such a form is partly chance, and can make similar precursors' binding differ by over 2 eV. The precursor's carbon has no sink in the model's main runs, so any that stays shuts the face, and limits the growth by assumption. A lack of deposition by the precursor alone, or a window's upper end, is therefore no sign that it's stable. In the other limit, if its carbon can also become graphite with no barrier, which may be too easy, the precursor alone first goes on depositing at 50 °C in rev-vdW-DF2. Only bare C atoms and chains become graphite, so any other fragments can jam the face, and delay that by over 100 K."}, {"member": "Mo(321)", "note": "Perhaps lower in RPBE. In the model all sites are alike, and each fragment and top has the best place that was found, so on this face every site can act as the step's edge, and the terraces have no paths of their own. As the precursor lands, a ligand already lets go of much of its hold on the metal, so its binding includes that, and its first barriers aren't those of the whole molecule. Whether a search finds such a form is partly chance, and can make similar precursors' binding differ by over 2 eV. The precursor's carbon has no sink in the model's main runs, so any that stays shuts the face, and limits the growth by assumption. A lack of deposition by the precursor alone, or a window's upper end, is therefore no sign that it's stable. Only bare C atoms and chains become graphite, so any other fragments can jam the face, and delay that by over 100 K. Near or below the simulated amounts of C*, DFT's layers rebuild the face or react, so their saturation is unsure, and a real face may go on reacting."}]}, {"quantity": "the lowest temperature at which the precursor by itself goes on depositing if its carbon can also become graphite with no barrier, in K", "methods_and_checks": ["Our own mean-field simulations of thermal ALD on one face of the film, every 25 °C from 50 to 650 °C, with rate constants from plane-wave DFT: rev-vdW-DF2's structures and vibrations, and each functional's single points. Doses are 10 Pa of the precursor for 2 s and 100 Pa of each co-reactant for 10 s. optB88-vdW is close kin to rev-vdW-DF2, and RPBE has no dispersion, which can give a molecule a false barrier to landing. The model has only the film's own surface and buries free carbon only where a quantity says so, so it can miss the decomposition that ends a real window. It assumes that by-products never return, so that an uphill cycle can run, that a dose of Si or B limits itself, and that just one layer of a compound film can react in a cycle, and mixes freely. It also assumes that H and a co-reactant's own species don't crowd the precursor's, though in DFT's layers they do. Many windows rest on that, so a note gives rev-vdW-DF2's value with shared crowding where it differs. Each cycle has its own list of steps, whose choice can change a carbon-bearing precursor's growth hundreds of times, and decide whether there is any. A full layer can jam, since a step's products need their whole size in it, which can give a false lack of growth. Growth can be very sensitive to those sizes: making one residue 7% smaller cut one cycle's a hundredfold, and giving fragments that differ only in H their own sizes, in place of one, moved some onsets by over 200 K, in several functionals alike. Growth counts as the film's where it's near its composition, the precursor doesn't go on depositing with its residues, and no one foreign solid stays favoured, with over one atom a nm² of its foreign elements on the face, through all the doses (in unlimited growth, the precursor's) of the last cycle, or of most of the last ones where they swing. One usually is after some dose, so a real film may be impure. Growth doesn't count as self-limited where a longer dose of the precursor, or of a co-reactant with Al or Zn, was found to raise the deposit steeply, to several layers. All four functionals put every checked deposition from a halide, a carbonyl or RuO4 too far uphill, by about half of its enthalpy's mean size, so a lack of growth, or etching, may be false even where they agree. This model missed our pass mark against published processes (70% of each outcome right, and temperatures within 50 K, better than guessing their median and 75% in order). So did an earlier version, whose cases guided its changes. It ran at its own doses, on flat faces, and is fitted to no case, but wasn't built blind to any. Growth counted, self-limited or not, at any temperature that the paper tried, unless one foreign solid stayed favoured. The figures are rev-vdW-DF2's. Its new cases are too few for a pass. Of 6 processes that grew the metal, it grew it in 3, but all of those are just old cases with one more dose. In 6 that grew an oxide or a nitride, it grew no metal, but nothing else either. For 7 precursors, its temperatures of decomposition were a mean 219 K from the published ones (42% of the absolute temperature; +162 K with its sign), or 120 K (23%; +40 K) if their carbon can become graphite, against 85 K for guessing their median. Many of the published ones are only upper bounds, and one is disputed. On the old cases, which are no test of the changes, it grew the metal in 19 of the 24 that did (RPBE in 4, and rev-vdW-DF2 in 2 if every adsorbate crowds every other), and wrongly in 3 of the 11 that didn't. It was off by 78 K (16%; +58 K) in 18 lowest reported temperatures of growth, against 47 K for guessing, and by 267 K (50%; +255 K) in 8 of decomposition, or 126 K (24%; +37 K) with graphite, against 86 K. Temperatures outside 50 to 650 °C count as those ends, and without graphite 9 of the 15 precursors didn't decompose below 650 °C. Most of the processes that grew the metal burn the ligands of Ru, Rh or Ir, and none confirms the model's growth from a chloride, or of a silicide or an aluminide. The model also missed our pass mark on published processes for Co, Cu, Ni, Pt, W and four nitrides, with no silicide or aluminide among them. They were listed beforehand, but the model was then changed after runs on closely related cycles, and a few weren't calculated. In rev-vdW-DF2 it grew the metal in 13 of 15 that did (7 if every adsorbate crowds every other, and 4 in RPBE), though two of those were only a Cu precursor's own decomposition. The count stayed at 13 until more of nitrogen's steps were added, which made it 14, but that came after these results had been seen, so the gain is no test. It grew the metal in just 2 of 12 more that had been set aside as poorer tests. It grew a conducting nitride in 2 of 10 that did, and only from 450 °C. Of 28 that gave an oxide, another nitride or nothing, it wrongly grew the conductor in 11 (4 with that crowding), and nothing in 14. With O₂ or O₃ as the only co-reactant, all 12 processes of Co, Cu, Ni and W really gave oxides, but it gave the metal in 7. It was off by a mean 122 K (23% of the absolute temperature; +89 K with its sign) in 11 lowest reported temperatures of growth, most of all on the nitrides, against 79 K for guessing their median. In 11 temperatures of decomposition, many only bounds and none on Cu or Ni, it was off by 264 K (51%; +264 K), or 135 K (26%; +84 K) with graphite, against 66 K. Those figures count as 650 °C the 2 that didn't grow below that, and the 7 that didn't decompose (1 with graphite)."], "members": [{"member": "Mo(110)", "note": "No temperature can be given in RPBE. The precursor's carbon has no sink in the model's main runs, so any that stays shuts the face, and limits the growth by assumption. A lack of deposition by the precursor alone, or a window's upper end, is therefore no sign that it's stable. In the other limit, if its carbon can also become graphite with no barrier, which may be too easy, the precursor alone first goes on depositing at 200 °C in rev-vdW-DF2. Only bare C atoms and chains become graphite, so any other fragments can jam the face, and delay that by over 100 K.", "r²SCAN+rVV10": 523.0}, {"member": "Mo(111)", "note": "No temperature can be given in RPBE. Perhaps lower in rev-vdW-DF2 and r²SCAN+rVV10. At 275 and 525 °C in rev-vdW-DF2; 275 and 500 °C in optB88-vdW the deposit rises in step with the precursor's dose, though the precursor alone deposits almost nothing. That run has only the shared steps, and may crowd the precursor's own O, N or Si differently, so either result may be false. As the precursor lands, a ligand already lets go of much of its hold on the metal, so its binding includes that, and its first barriers aren't those of the whole molecule. Whether a search finds such a form is partly chance, and can make similar precursors' binding differ by over 2 eV. The precursor's carbon has no sink in the model's main runs, so any that stays shuts the face, and limits the growth by assumption. A lack of deposition by the precursor alone, or a window's upper end, is therefore no sign that it's stable. In the other limit, if its carbon can also become graphite with no barrier, which may be too easy, the precursor alone first goes on depositing at 50 °C in rev-vdW-DF2. Only bare C atoms and chains become graphite, so any other fragments can jam the face, and delay that by over 100 K."}, {"member": "Mo(321)", "note": "Perhaps lower in RPBE. In the model all sites are alike, and each fragment and top has the best place that was found, so on this face every site can act as the step's edge, and the terraces have no paths of their own. As the precursor lands, a ligand already lets go of much of its hold on the metal, so its binding includes that, and its first barriers aren't those of the whole molecule. Whether a search finds such a form is partly chance, and can make similar precursors' binding differ by over 2 eV. The precursor's carbon has no sink in the model's main runs, so any that stays shuts the face, and limits the growth by assumption. A lack of deposition by the precursor alone, or a window's upper end, is therefore no sign that it's stable. Only bare C atoms and chains become graphite, so any other fragments can jam the face, and delay that by over 100 K. Near or below the simulated amounts of C*, DFT's layers rebuild the face or react, so their saturation is unsure, and a real face may go on reacting."}]}, {"quantity": "the width of the film's window of self-limited growth up to 400 °C, in K (25 for each temperature in it)", "methods_and_checks": ["Our own mean-field simulations of thermal ALD on one face of the film, every 25 °C from 50 to 650 °C, with rate constants from plane-wave DFT: rev-vdW-DF2's structures and vibrations, and each functional's single points. Doses are 10 Pa of the precursor for 2 s and 100 Pa of each co-reactant for 10 s. optB88-vdW is close kin to rev-vdW-DF2, and RPBE has no dispersion, which can give a molecule a false barrier to landing. The model has only the film's own surface and buries free carbon only where a quantity says so, so it can miss the decomposition that ends a real window. It assumes that by-products never return, so that an uphill cycle can run, that a dose of Si or B limits itself, and that just one layer of a compound film can react in a cycle, and mixes freely. It also assumes that H and a co-reactant's own species don't crowd the precursor's, though in DFT's layers they do. Many windows rest on that, so a note gives rev-vdW-DF2's value with shared crowding where it differs. Each cycle has its own list of steps, whose choice can change a carbon-bearing precursor's growth hundreds of times, and decide whether there is any. A full layer can jam, since a step's products need their whole size in it, which can give a false lack of growth. Growth can be very sensitive to those sizes: making one residue 7% smaller cut one cycle's a hundredfold, and giving fragments that differ only in H their own sizes, in place of one, moved some onsets by over 200 K, in several functionals alike. Growth counts as the film's where it's near its composition, the precursor doesn't go on depositing with its residues, and no one foreign solid stays favoured, with over one atom a nm² of its foreign elements on the face, through all the doses (in unlimited growth, the precursor's) of the last cycle, or of most of the last ones where they swing. One usually is after some dose, so a real film may be impure. Growth doesn't count as self-limited where a longer dose of the precursor, or of a co-reactant with Al or Zn, was found to raise the deposit steeply, to several layers. All four functionals put every checked deposition from a halide, a carbonyl or RuO4 too far uphill, by about half of its enthalpy's mean size, so a lack of growth, or etching, may be false even where they agree. This model missed our pass mark against published processes (70% of each outcome right, and temperatures within 50 K, better than guessing their median and 75% in order). So did an earlier version, whose cases guided its changes. It ran at its own doses, on flat faces, and is fitted to no case, but wasn't built blind to any. Growth counted, self-limited or not, at any temperature that the paper tried, unless one foreign solid stayed favoured. The figures are rev-vdW-DF2's. Its new cases are too few for a pass. Of 6 processes that grew the metal, it grew it in 3, but all of those are just old cases with one more dose. In 6 that grew an oxide or a nitride, it grew no metal, but nothing else either. For 7 precursors, its temperatures of decomposition were a mean 219 K from the published ones (42% of the absolute temperature; +162 K with its sign), or 120 K (23%; +40 K) if their carbon can become graphite, against 85 K for guessing their median. Many of the published ones are only upper bounds, and one is disputed. On the old cases, which are no test of the changes, it grew the metal in 19 of the 24 that did (RPBE in 4, and rev-vdW-DF2 in 2 if every adsorbate crowds every other), and wrongly in 3 of the 11 that didn't. It was off by 78 K (16%; +58 K) in 18 lowest reported temperatures of growth, against 47 K for guessing, and by 267 K (50%; +255 K) in 8 of decomposition, or 126 K (24%; +37 K) with graphite, against 86 K. Temperatures outside 50 to 650 °C count as those ends, and without graphite 9 of the 15 precursors didn't decompose below 650 °C. Most of the processes that grew the metal burn the ligands of Ru, Rh or Ir, and none confirms the model's growth from a chloride, or of a silicide or an aluminide. The model also missed our pass mark on published processes for Co, Cu, Ni, Pt, W and four nitrides, with no silicide or aluminide among them. They were listed beforehand, but the model was then changed after runs on closely related cycles, and a few weren't calculated. In rev-vdW-DF2 it grew the metal in 13 of 15 that did (7 if every adsorbate crowds every other, and 4 in RPBE), though two of those were only a Cu precursor's own decomposition. The count stayed at 13 until more of nitrogen's steps were added, which made it 14, but that came after these results had been seen, so the gain is no test. It grew the metal in just 2 of 12 more that had been set aside as poorer tests. It grew a conducting nitride in 2 of 10 that did, and only from 450 °C. Of 28 that gave an oxide, another nitride or nothing, it wrongly grew the conductor in 11 (4 with that crowding), and nothing in 14. With O₂ or O₃ as the only co-reactant, all 12 processes of Co, Cu, Ni and W really gave oxides, but it gave the metal in 7. It was off by a mean 122 K (23% of the absolute temperature; +89 K with its sign) in 11 lowest reported temperatures of growth, most of all on the nitrides, against 79 K for guessing their median. In 11 temperatures of decomposition, many only bounds and none on Cu or Ni, it was off by 264 K (51%; +264 K), or 135 K (26%; +84 K) with graphite, against 66 K. Those figures count as 650 °C the 2 that didn't grow below that, and the 7 that didn't decompose (1 with graphite)."], "members": [{"member": "Mo(110)", "note": "With shared crowding, 0 K. The precursor's own deposition leaves 0 K of rev-vdW-DF2's window if its carbon can also become graphite with no barrier. At 375 °C rev-vdW-DF2 favours solid C after Mo(PhEt)2, by 0.50 eV an atom; and MoO2 after O2, by 1.53 eV an atom; and MoO2 after H2, by 0.14 eV an atom. The model keeps such atoms on top, for another dose to remove, so a real film may be less pure, or that solid. The precursor's carbon has no sink in the model's main runs, so any that stays shuts the face, and limits the growth by assumption. A lack of deposition by the precursor alone, or a window's upper end, is therefore no sign that it's stable. In the other limit, if its carbon can also become graphite with no barrier, which may be too easy, the precursor alone first goes on depositing at 200 °C in rev-vdW-DF2. Only bare C atoms and chains become graphite, so any other fragments can jam the face, and delay that by over 100 K. Near or below the simulated amounts of O*, DFT's layers rebuild the face or react, so their saturation is unsure, and a real face may go on reacting.", "RPBE": 0.0}, {"member": "Mo(111)", "note": "With shared crowding, 0 K. The precursor's own deposition leaves 0 K of rev-vdW-DF2's window if its carbon can also become graphite with no barrier. At 375 °C rev-vdW-DF2 favours solid MoC after Mo(PhEt)2, by 0.30 eV an atom; and MoO2 after O2, by 1.53 eV an atom. The model keeps such atoms on top, for another dose to remove, so a real film may be less pure, or that solid. At 275 and 525 °C in rev-vdW-DF2; 275 and 500 °C in optB88-vdW the deposit rises in step with the precursor's dose, though the precursor alone deposits almost nothing. That run has only the shared steps, and may crowd the precursor's own O, N or Si differently, so either result may be false. As the precursor lands, a ligand already lets go of much of its hold on the metal, so its binding includes that, and its first barriers aren't those of the whole molecule. Whether a search finds such a form is partly chance, and can make similar precursors' binding differ by over 2 eV. The precursor's carbon has no sink in the model's main runs, so any that stays shuts the face, and limits the growth by assumption. A lack of deposition by the precursor alone, or a window's upper end, is therefore no sign that it's stable. In the other limit, if its carbon can also become graphite with no barrier, which may be too easy, the precursor alone first goes on depositing at 50 °C in rev-vdW-DF2. Only bare C atoms and chains become graphite, so any other fragments can jam the face, and delay that by over 100 K. MoO3 leaves as fast as its vapour pressure in the model allows at 625 to 650 °C in rev-vdW-DF2; 300 to 375 °C in RPBE. That rate is an upper bound, and the pressure can be several powers of ten off, so any etching, onset or end of growth there is unsure. Growth counts as self-limited at 425 to 550 °C in r²SCAN+rVV10; 425 to 475 °C in optB88-vdW, though it's unlimited at a lower temperature. Only thresholds tell the two apart, so it may still rise in step with the dose. Growth counts as self-limited at 400 to 475 °C in rev-vdW-DF2, but may not be saturated, since at up to 100 K less the deposit rises steeply with a longer dose. At 325 °C in RPBE the cycles don't settle, but swing, and their mean is given. Such swings need the model's uniform layer, and may not be real. Up to 400 °C the film is etched as MoO3 in only some functionals (325 to 400 °C in RPBE), so that may be their error. At 325 °C that gas's vapour pressure is about 1e-17 Pa in rev-vdW-DF2, 1e-21 Pa in r²SCAN+rVV10, 1e-19 Pa in optB88-vdW and 1e-6 Pa in RPBE. Near or below the simulated amounts of O*, DFT's layers rebuild the face or react, so their saturation is unsure, and a real face may go on reacting.", "r²SCAN+rVV10": 0.0, "optB88-vdW": 0.0, "RPBE": 0.0}, {"member": "Mo(321)", "note": "With shared crowding, 0 K. The precursor's own deposition leaves 0 K of rev-vdW-DF2's window if its carbon can also become graphite with no barrier. At 375 °C rev-vdW-DF2 favours solid MoC after Mo(PhEt)2, by 0.30 eV an atom; and MoO2 after O2, by 1.53 eV an atom; and MoO2 after H2, by 0.40 eV an atom. The model keeps such atoms on top, for another dose to remove, so a real film may be less pure, or that solid. In the model all sites are alike, and each fragment and top has the best place that was found, so on this face every site can act as the step's edge, and the terraces have no paths of their own. As the precursor lands, a ligand already lets go of much of its hold on the metal, so its binding includes that, and its first barriers aren't those of the whole molecule. Whether a search finds such a form is partly chance, and can make similar precursors' binding differ by over 2 eV. The precursor's carbon has no sink in the model's main runs, so any that stays shuts the face, and limits the growth by assumption. A lack of deposition by the precursor alone, or a window's upper end, is therefore no sign that it's stable. Only bare C atoms and chains become graphite, so any other fragments can jam the face, and delay that by over 100 K. MoO3 leaves as fast as its vapour pressure in the model allows at 300 to 375 °C in RPBE. That rate is an upper bound, and the pressure can be several powers of ten off, so any etching, onset or end of growth there is unsure. Near or below the simulated amounts of C* and O*, DFT's layers rebuild the face or react, so their saturation is unsure, and a real face may go on reacting.", "optB88-vdW": 0.0, "RPBE": 0.0}]}]}